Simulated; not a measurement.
{"formula": "HfNiSi2", "space_group": "Immm", "property": "orbital make-up of the electronic states", "method": {"name": "r²SCAN, with Löwdin's projections of the states", "program": "our DFT code", "known_error": "In our tests on 61 crystals, our DFT code and VASP agreed within 0.05 eV on a centre and 1 point on a share nine times in ten, but another choice of orbitals often changes a share by 10 to 60% of itself, and typically moves a centre by 0.1 eV, or by 0.3 for an early metal's d and 0.7 for a metal's p."}, "notes": ["Our DFT code projects the states on free atoms' orbitals, made orthogonal by Löwdin's method, and our own script averages over energy, so counts and shares are approximate.", "A shell's centre is the mean energy of the middle 80% of its filled states, over all its element's atoms, and its marks are the means around their 10% and 90% points. Its count includes its share of the bonds, so a formally empty shell has one too.", "Energies are from the Fermi level, and states are counted down to −12 eV, or −17 for Hf 5d and Si 3p. A shell may have gaps between its marks, so its centre is a mean and needn't be a level. Weight in a distant band can pull a mark far out, and the centre too.", "Densities of states are of both spins, and are converged to about 5%, except beside narrow peaks and in dips. Those at the Fermi level are averaged over about 0.1 eV, so beside a steep edge they take in its tail.", "The rest of the states lies in shells that aren't named, such as most elements' outer s, or in no orbital, as between the atoms. Most metals' empty p shells aren't projected on, so their neighbours' counts and shares take in part of that weight.", "These states are calculated without spin–orbit coupling, which would split Hf 5d."], "values": {"filled_shells": {"Hf 5d": {"electrons_per_atom": 3.4, "centre_eV": -3.03, "lower_mark_eV": -7.8, "upper_mark_eV": -0.5}, "Ni 3d": {"electrons_per_atom": 8.9, "centre_eV": -2.73, "lower_mark_eV": -4.5, "upper_mark_eV": -1.0}, "Si 3p": {"electrons_per_atom": 2.9, "centre_eV": -4.29, "lower_mark_eV": -8.8, "upper_mark_eV": -1.3}}, "states_at_the_fermi_level_per_eV_per_atom": 0.46, "mean_states_per_eV_per_atom_in_ranges_from_the_fermi_level": {"−1.5 to 0 eV": 0.53, "−0.3 to 0 eV": 0.52, "0 to 0.3 eV": 0.37, "0 to 1.5 eV": 0.31}, "shares_at_the_fermi_level_percent": {"Hf 5d": 36, "Ni 3d": 34, "Si 3p": 24, "the rest": 7}, "states_at_the_fermi_level_per_eV_per_atom_of_its_element": {"Hf 5d": 0.66, "Ni 3d": 0.63, "Si 3p": 0.22}}, "structure": {"cell": {"a": 5.128, "b": 7.637, "c": 17.159}, "sites": [["Hf", "4i", 0, 0, 0.1387], ["Hf", "8l", 0, 0.2554, 0.4045], ["Ni", "4g", 0, 0.2547, 0], ["Ni", "8k", 0.25, 0.25, 0.25], ["Si", "4e", 0.2615, 0, 0], ["Si", "4f", 0.2678, 0.5, 0], ["Si", "4i", 0, 0, 0.2933], ["Si", "4j", 0.5, 0, 0.214], ["Si", "8l", 0, 0.3496, 0.1402]], "relaxed_in": "r²SCAN", "starting_structure": "a guess, made by putting other elements into another crystal's structure, and relaxing or resizing it with learned potentials"}, "ground_state": {"method": "r²SCAN", "program": "our DFT code", "energy_above_hull_meV_per_atom": 31, "magnetic_order": "none"}, "notes_on_the_results": {"notes": ["Within 1.5 eV of the Fermi level the density of states, per eV and atom and averaged over about 0.1 eV, is highest (0.66) at the lower end of that range. Within 1.5 eV of the Fermi level it is lowest (0.26) at +0.85 eV."]}, "run_times": {"this_property": ["Our DFT code, r²SCAN single point with density of states (24 atoms, 7×7×7 k-mesh, 14×14×14 k-mesh for the density of states): 4.0 min on 16 vCPUs (Intel Xeon)."]}}